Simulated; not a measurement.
{"series": "Vacancies, alone or with a guest, diffusing along the Σ13 (510)[001] symmetric tilt boundary of TiN (rock salt)", "what_changes": "the moving element", "about": "These values are gathered from the members' own records, and the series may have further members that aren't given here. A pair of members is compared in the methods that have both. The methods disagree on it if two put it in opposite orders, each by more than any stated margin, and it's otherwise too close to tell if one is within that margin. Signs are counted likewise. A percentage is null where the mean size is within the margin. Agreement between methods doesn't show that they're right.", "quantities": [{"quantity": "migration barrier in the easiest direction, in eV", "methods_and_checks": [{"for": ["C in place of N, with one N vacancy", "the N vacancy", "O in place of N, with one N vacancy", "F in place of N, with one N vacancy", "Al in place of Ti, with one Ti vacancy", "Si in place of Ti, with one Ti vacancy", "Cl in place of N, with one N vacancy", "the Ti vacancy", "Cu in place of N, with one N vacancy", "Cu in place of Ti, with one Ti vacancy", "Ru in place of Ti, with one Ti vacancy", "W in place of Ti, with one Ti vacancy"], "about": "r²SCAN forms and saddles in the DFT code, from a learned potential's search, with the other methods as single points on those structures, scaled to their own lattices. They're at 0 K, with one defect in a small periodic cell. Each migration barrier counts from the lowest state in its own cell, so a boundary that binds the mover can have a higher one than the crystal and still carry more. A migration barrier leaves out the cost of forming the defect. No antisites were sought. Too few measurements could be compared to pass or fail our migration barriers in conducting compounds. The mean error of r²SCAN was 1.56 eV for 3 loosely measured activation energies of guests in films of TiN (205% of their size, with all of ours too high). Such measurements disagree widely, and a film may have open gaps between its grains."}, {"for": ["Fe in place of Ti, with one Ti vacancy", "Co in place of Ti, with one Ti vacancy"], "about": "r²SCAN forms and saddles in the DFT code, from a learned potential's search, with the other methods as single points on those structures, scaled to their own lattices. They're at 0 K, with one defect in a small periodic cell. Each migration barrier counts from the lowest state in its own cell, so a boundary that binds the mover can have a higher one than the crystal and still carry more. A migration barrier leaves out the cost of forming the defect. No antisites were sought. Too few measurements could be compared to pass or fail our migration barriers in conducting compounds. The mean error of r²SCAN was 1.56 eV for 3 loosely measured activation energies of guests in films of TiN (205% of their size, with all of ours too high). Such measurements disagree widely, and a film may have open gaps between its grains."}], "members": [{"member": "C in place of N, with one N vacancy", "r²SCAN": 2.59, "PBEsol": 2.63, "RPBE": 2.52}, {"member": "the N vacancy", "r²SCAN": 1.63, "PBEsol": 1.63, "RPBE": 1.52}, {"member": "O in place of N, with one N vacancy", "r²SCAN": 2.19, "PBEsol": 2.37, "RPBE": 2.23}, {"member": "F in place of N, with one N vacancy", "r²SCAN": 2.58, "PBEsol": 2.67, "RPBE": 2.51}, {"member": "Al in place of Ti, with one Ti vacancy", "r²SCAN": 2.76, "PBEsol": 2.88, "RPBE": 2.79}, {"member": "Si in place of Ti, with one Ti vacancy", "note": "For Si in place of Ti, with one Ti vacancy, at the boundary: the final single point at its highest point along [001] is magnetic, which lowers it by 0.20 eV in r²SCAN and 0.09 eV in RPBE, and it wasn't relaxed in that state.", "r²SCAN": 2.0, "PBEsol": 2.44, "RPBE": 2.2}, {"member": "Cl in place of N, with one N vacancy", "r²SCAN": 2.54, "PBEsol": 2.47, "RPBE": 2.19}, {"member": "the Ti vacancy", "r²SCAN": 2.9, "PBEsol": 2.98, "RPBE": 2.7}, {"member": "Fe in place of Ti, with one Ti vacancy", "r²SCAN": 2.71, "PBEsol": 2.86, "RPBE": 2.53}, {"member": "Co in place of Ti, with one Ti vacancy", "r²SCAN": 2.88, "PBEsol": 2.46, "RPBE": 2.77}, {"member": "Cu in place of N, with one N vacancy", "r²SCAN": 2.54, "PBEsol": 2.53, "RPBE": 2.37}, {"member": "Cu in place of Ti, with one Ti vacancy", "r²SCAN": 2.78, "PBEsol": 2.83, "RPBE": 2.56}, {"member": "Ru in place of Ti, with one Ti vacancy", "note": "For Ru in place of Ti, with one Ti vacancy, at the boundary: the final single point at its highest point along [001] is magnetic, which lowers it by 0.07 eV in r²SCAN, and it wasn't relaxed in that state.", "r²SCAN": 2.69, "PBEsol": 2.84, "RPBE": 2.76}, {"member": "W in place of Ti, with one Ti vacancy", "r²SCAN": 3.23, "PBEsol": 3.42, "RPBE": 3.06}], "agreement": {"margin": 0.05, "PBEsol against r²SCAN": {"on_each_member's_sign": {"agree": 14, "disagree": 0}, "on_each_pair's_order": {"agree": 67, "disagree": 8, "too_close_to_tell": 16}, "mean_difference": 0.0707, "mean_absolute_difference_as_percent_of_the_mean_size": 5.5, "mean_absolute_difference_in_changes_between_members_as_percent_of_their_mean_size": 43.7}, "RPBE against r²SCAN": {"on_each_member's_sign": {"agree": 14, "disagree": 0}, "on_each_pair's_order": {"agree": 67, "disagree": 3, "too_close_to_tell": 21}, "mean_difference": -0.0936, "mean_absolute_difference_as_percent_of_the_mean_size": 5.5, "mean_absolute_difference_in_changes_between_members_as_percent_of_their_mean_size": 36.8}}}, {"quantity": "segregation energy of the lowest state, in eV (negative where it's bound)", "methods_and_checks": [{"for": ["C in place of N, with one N vacancy", "the N vacancy", "O in place of N, with one N vacancy", "F in place of N, with one N vacancy", "Al in place of Ti, with one Ti vacancy", "Si in place of Ti, with one Ti vacancy", "Cl in place of N, with one N vacancy", "the Ti vacancy", "Cu in place of N, with one N vacancy", "Ru in place of Ti, with one Ti vacancy", "W in place of Ti, with one Ti vacancy"], "about": "r²SCAN forms and saddles in the DFT code, from a learned potential's search, with the other methods as single points on those structures, scaled to their own lattices. They're at 0 K, with one defect in a small periodic cell. Each migration barrier counts from the lowest state in its own cell, so a boundary that binds the mover can have a higher one than the crystal and still carry more. A migration barrier leaves out the cost of forming the defect. No antisites were sought. Too few measurements could be compared to pass or fail our migration barriers in conducting compounds. The mean error of r²SCAN was 1.56 eV for 3 loosely measured activation energies of guests in films of TiN (205% of their size, with all of ours too high). Such measurements disagree widely, and a film may have open gaps between its grains."}, {"for": ["Fe in place of Ti, with one Ti vacancy", "Co in place of Ti, with one Ti vacancy"], "about": "r²SCAN forms and saddles in the DFT code, from a learned potential's search, with the other methods as single points on those structures, scaled to their own lattices. They're at 0 K, with one defect in a small periodic cell. Each migration barrier counts from the lowest state in its own cell, so a boundary that binds the mover can have a higher one than the crystal and still carry more. A migration barrier leaves out the cost of forming the defect. No antisites were sought. Too few measurements could be compared to pass or fail our migration barriers in conducting compounds. The mean error of r²SCAN was 1.56 eV for 3 loosely measured activation energies of guests in films of TiN (205% of their size, with all of ours too high). Such measurements disagree widely, and a film may have open gaps between its grains."}, {"for": ["Cu in place of Ti, with one Ti vacancy"], "about": "r²SCAN forms and saddles in the DFT code, from a learned potential's search, with the other methods as single points on those structures, scaled to their own lattices. They're at 0 K, with one defect in a small periodic cell. Each migration barrier counts from the lowest state in its own cell, so a boundary that binds the mover can have a higher one than the crystal and still carry more. A migration barrier leaves out the cost of forming the defect. No antisites were sought. Too few measurements could be compared to pass or fail our migration barriers in conducting compounds. The mean error of r²SCAN was 1.56 eV for 3 loosely measured activation energies of guests in films of TiN (205% of their size, with all of ours too high). Such measurements disagree widely, and a film may have open gaps between its grains. The perfect crystal's energy, from which a segregation energy counts, is corrected to a cell of 432 sites, by r²SCAN's change there, in every method. "}], "members": [{"member": "C in place of N, with one N vacancy", "r²SCAN": -0.2, "PBEsol": -0.16, "RPBE": -0.12}, {"member": "the N vacancy", "r²SCAN": -0.09, "PBEsol": -0.06, "RPBE": 0.0}, {"member": "O in place of N, with one N vacancy", "r²SCAN": -0.51, "PBEsol": -0.54, "RPBE": -0.4}, {"member": "F in place of N, with one N vacancy", "r²SCAN": -2.02, "PBEsol": -1.96, "RPBE": -1.88}, {"member": "Al in place of Ti, with one Ti vacancy", "r²SCAN": -0.59, "PBEsol": -0.51, "RPBE": -0.57}, {"member": "Si in place of Ti, with one Ti vacancy", "note": "For Si in place of Ti, with one Ti vacancy, at the boundary: the final single point at its highest point along [001] is magnetic, which lowers it by 0.20 eV in r²SCAN and 0.09 eV in RPBE, and it wasn't relaxed in that state.", "r²SCAN": -1.37, "PBEsol": -1.2, "RPBE": -1.1}, {"member": "Cl in place of N, with one N vacancy", "r²SCAN": -4.56, "PBEsol": -4.34, "RPBE": -4.16}, {"member": "the Ti vacancy", "r²SCAN": -0.5, "PBEsol": -0.46, "RPBE": -0.52}, {"member": "Fe in place of Ti, with one Ti vacancy", "r²SCAN": -0.86, "PBEsol": -1.02, "RPBE": -0.93}, {"member": "Co in place of Ti, with one Ti vacancy", "r²SCAN": -1.02, "PBEsol": -1.05, "RPBE": -1.04}, {"member": "Cu in place of N, with one N vacancy", "r²SCAN": -4.23, "PBEsol": -4.04, "RPBE": -3.7}, {"member": "Cu in place of Ti, with one Ti vacancy", "r²SCAN": -1.42, "PBEsol": -1.29, "RPBE": -1.37}, {"member": "Ru in place of Ti, with one Ti vacancy", "note": "For Ru in place of Ti, with one Ti vacancy, at the boundary: the final single point at its highest point along [001] is magnetic, which lowers it by 0.07 eV in r²SCAN, and it wasn't relaxed in that state.", "r²SCAN": -1.21, "PBEsol": -1.1, "RPBE": -1.14}, {"member": "W in place of Ti, with one Ti vacancy", "r²SCAN": -0.77, "PBEsol": -0.68, "RPBE": -0.75}], "agreement": {"margin": 0.05, "PBEsol against r²SCAN": {"on_each_member's_sign": {"agree": 14, "disagree": 0}, "on_each_pair's_order": {"agree": 85, "disagree": 0, "too_close_to_tell": 6}, "mean_difference": 0.0671, "mean_absolute_difference_as_percent_of_the_mean_size": 7.1, "mean_absolute_difference_in_changes_between_members_as_percent_of_their_mean_size": 8.1}, "RPBE against r²SCAN": {"on_each_member's_sign": {"agree": 13, "disagree": 0, "too_close_to_tell": 1}, "on_each_pair's_order": {"agree": 87, "disagree": 0, "too_close_to_tell": 4}, "mean_difference": 0.119, "mean_absolute_difference_as_percent_of_the_mean_size": 9.8, "mean_absolute_difference_in_changes_between_members_as_percent_of_their_mean_size": 12.9}}}, {"quantity": "migration barrier in the easiest direction less the perfect crystal's, in eV", "methods_and_checks": [{"for": ["C in place of N, with one N vacancy", "the N vacancy", "O in place of N, with one N vacancy", "F in place of N, with one N vacancy", "Al in place of Ti, with one Ti vacancy", "Si in place of Ti, with one Ti vacancy", "Cl in place of N, with one N vacancy", "the Ti vacancy", "Cu in place of N, with one N vacancy", "Cu in place of Ti, with one Ti vacancy", "Ru in place of Ti, with one Ti vacancy", "W in place of Ti, with one Ti vacancy"], "about": "r²SCAN forms and saddles in the DFT code, from a learned potential's search, with the other methods as single points on those structures, scaled to their own lattices. They're at 0 K, with one defect in a small periodic cell. Each migration barrier counts from the lowest state in its own cell, so a boundary that binds the mover can have a higher one than the crystal and still carry more. A migration barrier leaves out the cost of forming the defect. No antisites were sought. Too few measurements could be compared to pass or fail our migration barriers in conducting compounds. The mean error of r²SCAN was 1.56 eV for 3 loosely measured activation energies of guests in films of TiN (205% of their size, with all of ours too high). Such measurements disagree widely, and a film may have open gaps between its grains."}, {"for": ["Fe in place of Ti, with one Ti vacancy", "Co in place of Ti, with one Ti vacancy"], "about": "r²SCAN forms and saddles in the DFT code, from a learned potential's search, with the other methods as single points on those structures, scaled to their own lattices. They're at 0 K, with one defect in a small periodic cell. Each migration barrier counts from the lowest state in its own cell, so a boundary that binds the mover can have a higher one than the crystal and still carry more. A migration barrier leaves out the cost of forming the defect. No antisites were sought. Too few measurements could be compared to pass or fail our migration barriers in conducting compounds. The mean error of r²SCAN was 1.56 eV for 3 loosely measured activation energies of guests in films of TiN (205% of their size, with all of ours too high). Such measurements disagree widely, and a film may have open gaps between its grains."}], "members": [{"member": "C in place of N, with one N vacancy", "r²SCAN": -1.96, "PBEsol": -1.79, "RPBE": -1.61}, {"member": "the N vacancy", "r²SCAN": -2.15, "PBEsol": -2.08, "RPBE": -1.81}, {"member": "O in place of N, with one N vacancy", "r²SCAN": -1.21, "PBEsol": -1.0, "RPBE": -0.78}, {"member": "F in place of N, with one N vacancy", "r²SCAN": -0.35}, {"member": "Al in place of Ti, with one Ti vacancy", "r²SCAN": -1.05, "PBEsol": -1.06, "RPBE": -0.69}, {"member": "Si in place of Ti, with one Ti vacancy", "note": "For Si in place of Ti, with one Ti vacancy, at the boundary: the final single point at its highest point along [001] is magnetic, which lowers it by 0.20 eV in r²SCAN and 0.09 eV in RPBE, and it wasn't relaxed in that state.", "r²SCAN": -1.7, "PBEsol": -1.53, "RPBE": -1.12}, {"member": "Cl in place of N, with one N vacancy", "r²SCAN": -1.18, "PBEsol": -1.0, "RPBE": -1.14}, {"member": "the Ti vacancy", "r²SCAN": -0.97, "PBEsol": -1.04, "RPBE": -0.84}, {"member": "Fe in place of Ti, with one Ti vacancy", "r²SCAN": -0.51, "PBEsol": -0.3, "RPBE": -0.25}, {"member": "Co in place of Ti, with one Ti vacancy", "r²SCAN": -0.28, "PBEsol": -0.66, "RPBE": 0.0}, {"member": "Cu in place of N, with one N vacancy", "r²SCAN": -0.38, "PBEsol": -0.3, "RPBE": -0.2}, {"member": "Cu in place of Ti, with one Ti vacancy", "r²SCAN": -0.13, "PBEsol": -0.16, "RPBE": -0.05}, {"member": "Ru in place of Ti, with one Ti vacancy", "note": "For Ru in place of Ti, with one Ti vacancy, at the boundary: the final single point at its highest point along [001] is magnetic, which lowers it by 0.07 eV in r²SCAN, and it wasn't relaxed in that state.", "r²SCAN": -0.95, "PBEsol": -0.89, "RPBE": -0.52}, {"member": "W in place of Ti, with one Ti vacancy", "r²SCAN": -1.19, "PBEsol": -1.27, "RPBE": -1.06}]}, {"quantity": "activation energy of that mover's dilute flux in the easiest direction less the perfect crystal's, in eV (with the segregation energy counted)", "methods_and_checks": [{"for": ["C in place of N, with one N vacancy", "the N vacancy", "O in place of N, with one N vacancy", "F in place of N, with one N vacancy", "Al in place of Ti, with one Ti vacancy", "Si in place of Ti, with one Ti vacancy", "Cl in place of N, with one N vacancy", "the Ti vacancy", "Cu in place of N, with one N vacancy", "Ru in place of Ti, with one Ti vacancy", "W in place of Ti, with one Ti vacancy"], "about": "r²SCAN forms and saddles in the DFT code, from a learned potential's search, with the other methods as single points on those structures, scaled to their own lattices. They're at 0 K, with one defect in a small periodic cell. Each migration barrier counts from the lowest state in its own cell, so a boundary that binds the mover can have a higher one than the crystal and still carry more. A migration barrier leaves out the cost of forming the defect. No antisites were sought. Too few measurements could be compared to pass or fail our migration barriers in conducting compounds. The mean error of r²SCAN was 1.56 eV for 3 loosely measured activation energies of guests in films of TiN (205% of their size, with all of ours too high). Such measurements disagree widely, and a film may have open gaps between its grains."}, {"for": ["Fe in place of Ti, with one Ti vacancy", "Co in place of Ti, with one Ti vacancy"], "about": "r²SCAN forms and saddles in the DFT code, from a learned potential's search, with the other methods as single points on those structures, scaled to their own lattices. They're at 0 K, with one defect in a small periodic cell. Each migration barrier counts from the lowest state in its own cell, so a boundary that binds the mover can have a higher one than the crystal and still carry more. A migration barrier leaves out the cost of forming the defect. No antisites were sought. Too few measurements could be compared to pass or fail our migration barriers in conducting compounds. The mean error of r²SCAN was 1.56 eV for 3 loosely measured activation energies of guests in films of TiN (205% of their size, with all of ours too high). Such measurements disagree widely, and a film may have open gaps between its grains."}, {"for": ["Cu in place of Ti, with one Ti vacancy"], "about": "r²SCAN forms and saddles in the DFT code, from a learned potential's search, with the other methods as single points on those structures, scaled to their own lattices. They're at 0 K, with one defect in a small periodic cell. Each migration barrier counts from the lowest state in its own cell, so a boundary that binds the mover can have a higher one than the crystal and still carry more. A migration barrier leaves out the cost of forming the defect. No antisites were sought. Too few measurements could be compared to pass or fail our migration barriers in conducting compounds. The mean error of r²SCAN was 1.56 eV for 3 loosely measured activation energies of guests in films of TiN (205% of their size, with all of ours too high). Such measurements disagree widely, and a film may have open gaps between its grains. The perfect crystal's energy, from which a segregation energy counts, is corrected to a cell of 432 sites, by r²SCAN's change there, in every method. "}], "members": [{"member": "C in place of N, with one N vacancy", "r²SCAN": -2.16, "PBEsol": -1.95, "RPBE": -1.73}, {"member": "the N vacancy", "r²SCAN": -2.24, "PBEsol": -2.14, "RPBE": -1.81}, {"member": "O in place of N, with one N vacancy", "r²SCAN": -1.72, "PBEsol": -1.53, "RPBE": -1.18}, {"member": "F in place of N, with one N vacancy", "r²SCAN": -2.37, "PBEsol": -2.21, "RPBE": -1.99}, {"member": "Al in place of Ti, with one Ti vacancy", "r²SCAN": -1.64, "PBEsol": -1.57, "RPBE": -1.25}, {"member": "Si in place of Ti, with one Ti vacancy", "note": "For Si in place of Ti, with one Ti vacancy, at the boundary: the final single point at its highest point along [001] is magnetic, which lowers it by 0.20 eV in r²SCAN and 0.09 eV in RPBE, and it wasn't relaxed in that state.", "r²SCAN": -3.07, "PBEsol": -2.73, "RPBE": -2.22}, {"member": "Cl in place of N, with one N vacancy", "r²SCAN": -5.74, "PBEsol": -5.34, "RPBE": -5.3}, {"member": "the Ti vacancy", "r²SCAN": -1.48, "PBEsol": -1.5, "RPBE": -1.36}, {"member": "Fe in place of Ti, with one Ti vacancy", "r²SCAN": -1.38, "PBEsol": -1.31, "RPBE": -1.18}, {"member": "Co in place of Ti, with one Ti vacancy", "r²SCAN": -1.3, "PBEsol": -1.71, "RPBE": -1.04}, {"member": "Cu in place of N, with one N vacancy", "r²SCAN": -4.61, "PBEsol": -4.35, "RPBE": -3.9}, {"member": "Cu in place of Ti, with one Ti vacancy", "r²SCAN": -1.55, "PBEsol": -1.45, "RPBE": -1.43}, {"member": "Ru in place of Ti, with one Ti vacancy", "note": "For Ru in place of Ti, with one Ti vacancy, at the boundary: the final single point at its highest point along [001] is magnetic, which lowers it by 0.07 eV in r²SCAN, and it wasn't relaxed in that state.", "r²SCAN": -2.15, "PBEsol": -1.99, "RPBE": -1.66}, {"member": "W in place of Ti, with one Ti vacancy", "r²SCAN": -1.96, "PBEsol": -1.96, "RPBE": -1.81}], "agreement": {"margin": 0.05, "PBEsol against r²SCAN": {"on_each_member's_sign": {"agree": 14, "disagree": 0}, "on_each_pair's_order": {"agree": 80, "disagree": 5, "too_close_to_tell": 6}, "mean_difference": 0.116, "mean_absolute_difference_as_percent_of_the_mean_size": 7.5, "mean_absolute_difference_in_changes_between_members_as_percent_of_their_mean_size": 15.8}, "RPBE against r²SCAN": {"on_each_member's_sign": {"agree": 14, "disagree": 0}, "on_each_pair's_order": {"agree": 81, "disagree": 7, "too_close_to_tell": 3}, "mean_difference": 0.394, "mean_absolute_difference_as_percent_of_the_mean_size": 16.5, "mean_absolute_difference_in_changes_between_members_as_percent_of_their_mean_size": 19.2}}}]}